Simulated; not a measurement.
{"material": "amorphous Si₈₀Sr₂₀ oxide", "family": "silicate, aluminate and oxynitride glasses", "design": {"Al": 0, "Mg": 0, "Sr": 20, "La": 0, "Y": 0, "Sc": 0, "Ta": 0, "Ti": 0, "nitrogen": 0}, "nominal_atomic_percent": {"Si": 28.57, "Sr": 7.14, "O": 64.29}, "method": "One small cell of this glass, which a learned potential quenched from the melt. r²SCAN in the DFT code relaxed the atoms without spin, in a cell whose volume the potential had set, and HSE06 was run on the result. A gap lies between a cell's highest filled and lowest empty levels at Γ, so tail and defect states count. The formation energy is from the elements' crystals and O₂ and N₂ molecules, with no correction. The quench is many orders of magnitude faster than any real melt's, and the glass has no hydrogen or pores, so a deposited film may be denser or lighter. This composition may crystallise or unmix when it is really melted.", "check_against_measurements": "None of these values has been checked against measurements.", "atoms_in_the_cell": {"O": 52, "Si": 23, "Sr": 6}, "shows_crystalline_order": false, "formation_energy_ev_per_atom": -3.0, "r2scan_gap_ev": 4.601, "hse06_gap_ev": 5.664, "relaxation": {"converged": true, "steps": 8, "energy_change_ev": -0.115, "largest_force_left_ev_per_angstrom": 0.055}, "structure_from_the_learned_potential": {"cubic_cell_side_angstrom": 10.701, "positions_angstrom": {"O": [[1.486, 5.63, 5.623], [5.385, 8.257, 2.775], [1.641, 6.645, 10.318], [10.252, 2.405, 5.03], [10.444, 4.378, 6.967], [8.008, 2.463, 3.786], [2.838, 9.323, 2.918], [9.219, 10.194, 8.037], [2.213, 3.676, 9.904], [0.902, 10.337, 4.34], [3.037, 6.896, 2.314], [3.962, 2.316, 8.386], [5.905, 4.983, 3.535], [7.024, 5.708, 9.901], [0.212, 8.739, 9.572], [6.668, 3.264, 1.642], [2.7, 8.5, 8.837], [9.178, 3.841, 1.71], [3.851, 4.608, 5.094], [8.828, 6.475, 0.931], [9.03, 0.083, 4.329], [4.946, 9.727, 9.167], [9.675, 6.689, 5.812], [5.148, 5.358, 1.045], [4.827, 4.428, 9.394], [5.313, 0.993, 6.436], [5.139, 6.955, 5.072], [5.775, 9.575, 4.961], [8.126, 1.81, 8.926], [8.42, 7.872, 9.336], [4.643, 1.018, 1.112], [10.298, 10.186, 2.069], [0.045, 1.273, 0.113], [8.398, 1.308, 1.465], [0.382, 5.62, 2.03], [3.361, 10.598, 5.164], [8.9, 5.832, 3.457], [0.758, 6.946, 7.712], [9.572, 5.441, 9.293], [3.801, 8.768, 0.637], [10.52, 1.836, 7.57], [8.24, 1.462, 6.362], [4.178, 3.302, 2.389], [5.174, 1.187, 3.715], [1.835, 3.037, 6.063], [2.652, 1.249, 3.002], [7.544, 7.8, 4.449], [6.296, 4.779, 6.173], [4.799, 7.048, 9.676], [9.985, 8.296, 3.754], [3.015, 4.741, 7.614], [8.842, 10.047, 10.632]], "Si": [[1.328, 7.576, 9.087], [3.857, 8.232, 2.187], [8.513, 6.348, 9.994], [3.409, 3.723, 8.863], [5.004, 0.289, 5.067], [8.846, 1.603, 4.857], [0.245, 2.926, 6.387], [9.36, 9.185, 9.33], [2.598, 4.518, 6.075], [5.501, 4.246, 2.187], [9.009, 1.11, 7.795], [9.677, 0.437, 0.862], [4.104, 8.511, 9.755], [8.994, 7.128, 4.407], [5.348, 5.318, 5.048], [5.962, 8.119, 4.315], [0.188, 5.94, 6.579], [4.181, 1.631, 2.47], [5.46, 5.681, 10.163], [2.421, 10.575, 3.832], [10.194, 9.909, 3.675], [8.087, 2.734, 2.192], [9.522, 5.432, 2.014]], "Sr": [[3.34, 0.205, 7.719], [0.872, 7.911, 1.526], [10.518, 3.38, 9.759], [6.403, 0.496, 10.444], [6.244, 2.925, 7.504], [2.465, 4.881, 1.263]]}}, "structure_relaxed_by_dft": {"cubic_cell_side_angstrom": 10.701, "positions_angstrom": {"O": [[1.509, 5.666, 5.619], [5.4, 8.201, 2.786], [1.61, 6.623, 10.342], [10.213, 2.469, 4.987], [10.435, 4.42, 6.934], [7.956, 2.477, 3.776], [2.907, 9.289, 2.987], [9.267, 10.214, 8.031], [2.254, 3.715, 9.938], [0.915, 10.347, 4.313], [3.035, 6.841, 2.387], [3.906, 2.308, 8.344], [5.88, 4.974, 3.486], [7.011, 5.739, 9.896], [0.211, 8.728, 9.582], [6.651, 3.24, 1.604], [2.685, 8.487, 8.868], [9.134, 3.889, 1.735], [3.862, 4.578, 5.093], [8.799, 6.514, 0.933], [9.05, 0.133, 4.261], [4.943, 9.672, 9.237], [9.711, 6.748, 5.798], [5.102, 5.307, 1.006], [4.876, 4.38, 9.332], [5.357, 0.923, 6.508], [5.148, 6.91, 5.078], [5.707, 9.536, 4.986], [8.107, 1.797, 8.886], [8.408, 7.92, 9.345], [4.733, 0.94, 1.177], [10.345, 10.23, 2.028], [0.072, 1.341, 0.085], [8.441, 1.344, 1.46], [0.34, 5.633, 2.025], [3.342, 10.632, 5.22], [8.877, 5.883, 3.467], [0.75, 6.938, 7.732], [9.558, 5.489, 9.317], [3.761, 8.687, 0.68], [10.493, 1.885, 7.526], [8.24, 1.428, 6.325], [4.177, 3.256, 2.376], [5.167, 1.187, 3.794], [1.807, 3.072, 6.032], [2.688, 1.201, 2.986], [7.542, 7.839, 4.5], [6.351, 4.719, 6.09], [4.726, 6.992, 9.671], [9.969, 8.344, 3.734], [3.0, 4.743, 7.617], [8.886, 10.095, 10.614]], "Si": [[1.325, 7.556, 9.114], [3.864, 8.166, 2.228], [8.495, 6.392, 9.999], [3.412, 3.725, 8.859], [4.997, 0.277, 5.131], [8.832, 1.632, 4.829], [0.224, 2.972, 6.345], [9.38, 9.205, 9.328], [2.604, 4.536, 6.073], [5.477, 4.218, 2.153], [9.002, 1.115, 7.77], [9.717, 0.491, 0.829], [4.078, 8.466, 9.8], [8.994, 7.176, 4.41], [5.364, 5.279, 5.023], [5.948, 8.095, 4.333], [0.208, 5.974, 6.563], [4.223, 1.589, 2.497], [5.445, 5.65, 10.139], [2.456, 10.56, 3.857], [10.214, 9.947, 3.621], [8.072, 2.753, 2.181], [9.482, 5.479, 2.017]], "Sr": [[3.37, 0.155, 7.786], [0.917, 7.898, 1.526], [10.568, 3.446, 9.694], [6.423, 0.436, 10.433], [6.214, 2.93, 7.502], [2.422, 4.836, 1.331]]}}, "run_times": ["a learned potential's quench at 7 K/ps in LAMMPS, 4 melts to a run, 4 runs (398 to 400 atoms): 2,931 to 3,392 s each on 4 vCPUs (AMD EPYC, Intel Xeon).", "a learned potential's quench of 6 small cells in LAMMPS (81 atoms): 222 s on 4 vCPUs (AMD EPYC).", "r²SCAN relaxation, 6 runs (79 to 81 atoms): 47 to 83 s each on 16 vCPUs (Intel Xeon).", "r²SCAN single point, 6 runs (79 to 81 atoms): 5 to 17 s each on 16 vCPUs (AMD EPYC, Intel Xeon).", "HSE06 single point, 6 runs (79 to 81 atoms): 14 to 34 s each on 16 vCPUs (Intel Xeon)."]}